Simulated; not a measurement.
{"material": "amorphous Ge₃₇Se₆₃", "family": "chalcogenide glasses", "design": {"Ge": 37, "As": 0, "Sb": 0, "Si": 0, "Ga": 0, "chalcogens": {"Se": 100}}, "nominal_atomic_percent": {"Ge": 37, "Se": 63.0}, "method": "One small cell of this glass, which a learned potential quenched from the melt. r²SCAN-D3 in the DFT code relaxed the atoms without spin, in a cell whose volume the potential had set, and HSE06 was run on the result. A gap lies between a cell's highest filled and lowest empty levels at Γ. The gap without tail states leaves about four orbitals per hundred atoms out of each band. The formation energy is from the elements' crystals, with no correction. The quench is many orders of magnitude faster than any real melt's, and the glass has no hydrogen or pores, so a deposited film may be denser or lighter. This composition may crystallise or unmix when it is really melted. In tests r²SCAN-D3 lowered the potential's resting cells by 20 to 75 meV/atom, so the potential's structures are approximate.", "check_against_measurements": "None of these values has been checked against measurements.", "atoms_in_the_cell": {"Ge": 30, "Se": 51}, "shows_crystalline_order": false, "formation_energy_ev_per_atom": -0.188, "r2scan_gap_ev": 0.252, "r2scan_gap_without_tail_states_ev": 1.631, "hse06_gap_ev": 0.388, "hse06_gap_without_tail_states_ev": 2.117, "relaxation": {"converged": true, "steps": 26, "energy_change_ev": -1.601, "largest_force_left_ev_per_angstrom": 0.046}, "structure_from_the_learned_potential": {"cubic_cell_side_angstrom": 13.484, "positions_angstrom": {"Ge": [[2.585, 12.921, 6.512], [2.772, 2.177, 4.561], [2.595, 2.758, 13.068], [11.054, 4.884, 5.32], [12.523, 12.947, 7.021], [7.051, 8.032, 10.425], [7.029, 5.804, 8.008], [7.339, 4.35, 3.589], [5.471, 1.465, 12.155], [9.508, 12.937, 7.69], [12.831, 3.508, 11.512], [13.251, 13.265, 3.579], [10.869, 11.599, 1.402], [5.182, 6.956, 4.663], [5.24, 0.915, 1.031], [6.85, 0.39, 9.738], [12.137, 8.219, 1.521], [3.735, 9.182, 10.97], [13.228, 6.83, 5.976], [13.214, 0.782, 0.121], [1.569, 9.015, 13.229], [6.558, 4.355, 1.015], [9.384, 12.558, 4.568], [7.303, 12.19, 1.808], [4.962, 8.335, 7.425], [12.146, 4.891, 8.786], [1.909, 7.743, 3.188], [4.959, 1.258, 6.959], [8.555, 6.595, 13.252], [10.899, 4.692, 1.356]], "Se": [[12.734, 8.581, 12.76], [2.277, 10.829, 11.87], [7.814, 1.415, 11.633], [12.801, 1.241, 5.538], [10.752, 11.317, 6.208], [4.712, 13.297, 10.618], [9.213, 7.884, 11.388], [4.916, 9.243, 5.229], [11.449, 1.78, 12.384], [2.622, 1.688, 7.43], [0.254, 3.179, 9.326], [10.512, 0.111, 2.719], [5.229, 2.128, 4.805], [7.939, 11.874, 9.069], [7.331, 8.467, 8.034], [6.021, 5.937, 10.247], [4.346, 3.505, 11.661], [2.515, 13.121, 4.129], [2.982, 7.336, 12.284], [0.889, 4.398, 13.09], [0.011, 1.841, 2.195], [3.147, 9.184, 8.657], [1.446, 8.367, 5.431], [11.014, 7.258, 5.209], [1.761, 0.681, 12.345], [11.316, 5.24, 10.978], [13.255, 6.955, 8.333], [4.644, 5.963, 6.864], [11.333, 0.305, 8.901], [7.392, 1.104, 2.045], [7.504, 6.68, 4.276], [2.185, 9.744, 1.947], [12.756, 11.937, 0.007], [0.091, 6.506, 2.301], [3.629, 2.554, 1.774], [11.64, 9.996, 3.004], [6.549, 2.309, 8.32], [4.859, 12.362, 6.928], [8.821, 11.226, 0.214], [8.841, 4.204, 13.26], [8.549, 0.781, 5.971], [4.982, 12.044, 1.265], [9.884, 3.728, 3.538], [7.7, 11.077, 3.867], [3.711, 6.153, 2.999], [9.949, 7.104, 1.694], [13.436, 4.564, 5.297], [5.961, 9.833, 11.471], [10.286, 4.127, 7.439], [0.917, 11.591, 7.513], [6.319, 6.731, 0.422]]}}, "structure_relaxed_by_dft": {"cubic_cell_side_angstrom": 13.484, "positions_angstrom": {"Ge": [[2.551, 13.046, 6.444], [2.473, 2.343, 4.569], [2.523, 2.689, 12.963], [11.208, 4.972, 5.454], [12.498, 13.187, 7.007], [7.245, 7.773, 10.279], [7.085, 5.636, 7.831], [7.481, 3.921, 3.896], [5.391, 1.36, 11.966], [9.458, 12.992, 7.58], [12.815, 3.618, 11.549], [13.412, 13.252, 3.603], [10.921, 11.592, 1.451], [5.076, 6.867, 4.914], [5.239, 0.756, 0.829], [6.733, 0.264, 9.574], [12.128, 8.171, 1.59], [3.618, 9.17, 10.703], [13.236, 7.073, 6.18], [13.152, 0.754, 0.047], [1.702, 8.811, 13.163], [6.62, 4.176, 1.319], [9.315, 12.654, 4.485], [7.35, 12.121, 1.771], [5.137, 8.909, 7.483], [12.136, 5.072, 8.894], [1.879, 7.602, 3.308], [5.014, 1.439, 6.682], [8.398, 6.62, 0.016], [10.937, 4.824, 1.467]], "Se": [[12.8, 8.525, 12.85], [2.355, 10.753, 11.991], [7.714, 1.314, 11.457], [12.85, 1.396, 5.477], [10.741, 11.454, 6.092], [4.616, 13.188, 10.419], [9.132, 7.984, 11.764], [4.824, 9.192, 4.928], [11.42, 1.917, 12.421], [2.66, 1.856, 7.219], [0.247, 3.348, 9.381], [10.516, 0.108, 2.69], [5.021, 2.556, 4.634], [7.798, 11.788, 8.765], [8.176, 7.919, 8.133], [6.324, 5.664, 10.313], [4.255, 3.406, 11.551], [2.503, 13.26, 4.087], [2.892, 7.208, 11.89], [0.902, 4.393, 13.19], [0.01, 1.782, 2.126], [2.842, 9.308, 8.517], [1.361, 8.603, 5.409], [11.037, 7.322, 5.279], [1.529, 0.772, 12.02], [11.233, 5.299, 11.081], [13.12, 7.203, 8.535], [4.639, 6.333, 7.191], [11.241, 0.329, 8.928], [7.378, 1.037, 1.824], [7.349, 6.315, 4.564], [2.472, 9.38, 1.865], [12.718, 11.927, 13.421], [0.031, 6.416, 2.415], [3.489, 2.149, 1.632], [11.864, 10.049, 3.027], [6.616, 2.243, 8.204], [4.831, 12.514, 6.791], [8.912, 11.085, 0.286], [8.859, 4.24, 0.078], [8.604, 0.974, 5.83], [5.134, 11.854, 0.995], [10.162, 3.792, 3.651], [7.623, 11.124, 3.919], [3.459, 5.82, 3.441], [9.927, 7.161, 1.9], [0.1, 4.763, 5.668], [5.931, 9.644, 11.035], [10.33, 4.252, 7.537], [0.89, 11.819, 7.598], [6.252, 6.632, 0.815]]}}, "run_times": ["a learned potential's quench at 0.5 K/ps in LAMMPS, 4 melts to a run, 4 runs (400 atoms): 7,425 to 7,541 s each on 4 vCPUs (AMD EPYC).", "a learned potential's quench of 6 small cells in LAMMPS (81 atoms): 275 s on 4 vCPUs (Intel Xeon).", "r²SCAN-D3 relaxation, 6 runs (81 atoms): 358 to 1,058 s each on 16 vCPUs (Intel Xeon).", "r²SCAN-D3 single point, 6 runs (81 atoms): 15 to 117 s each on 16 vCPUs (Intel Xeon).", "HSE06 single point, 6 runs (81 atoms): 202 to 985 s each on 16 vCPUs (Intel Xeon)."]}